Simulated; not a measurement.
{"material": "F-43m AlSb(110) on Pnma SrTa₂O₆(001)", "family": "junctions of semiconductors and insulators", "design": {"substrate": "SrTa2O6", "film": "AlSb", "fit": 1}, "method": "One abrupt interface between two stoichiometric slabs in vacuum, at 0 K, with the film strained to the substrate. Indices are on the axes of each space group's standard setting. Each crystal was relaxed beforehand in r²SCAN+rVV10 in VASP. The learned potential PET-MAD ranked its faces and endings, and with D3 chose the arrangement, and but for magnetic metals and some other magnets set the film's thinning and inner displacements and each slab's far face, which DFT holds as they are. r²SCAN+rVV10 in our DFT code (PAW, 480 eV, dipole correction) relaxed up to 6 Å on each side of the interface, and the same atoms of each slab alone, for up to three pairs of endings. The values are those of the pair with the highest work of separation less the cost of its two cuts, which is the potential's less what the bare slabs gain in DFT. Band edges are those of the unstrained bulk crystals in HSE06, plus any spin–orbit shift from r²SCAN in VASP, lined up by the atoms' potentials in each slab's middle, and followed to the interface along any field there.", "check_against_measurements": {"summary": "The valence offsets were compared with published measurements on 103 pairs, whatever face was measured, and the conduction offsets on 40, many of them derived from measured gaps. They were 0.91 and 0.93 eV off (root mean square). Half of the valence offsets were within 0.38 eV, but 19 missed by over 1 eV, and the worst by 3.9 eV. Sorted afterwards, those with a face that is said to be made neutral by a partly filled plane, or with a warning of a field, did no better than predicting no change, and those with a gap of over 6 eV were about 1.2 eV off. The work and the dipole are unchecked. About a fifth of the library was added after this comparison: most of its magnets, ordered alloys and semimetals, every crystal of over 24 atoms, and those with Pr, Nd or a noble gas.", "properties": {"valence offset": {"bar": "missed, with a mean error in a change of 0.92 eV, against a bar of 0.35 and 1.76 for predicting no change", "least_change_taken_as_resolved": "0.95 eV"}, "conduction offset": {"bar": "missed, with a mean error in a change of 0.70 eV, against a bar of 0.35 and 1.42 for predicting no change", "least_change_taken_as_resolved": "0.95 eV"}}}, "known_limit": "Our DFT code often warns that a k-mesh, which is shifted off Γ, lacks the crystal's symmetry. For 107 bulk crystals with that warning, the HSE06 gaps were within 0.1 eV of VASP's. Its effect on the slabs is untested.", "warnings": ["Only those faces of SrTa₂O₆ that have small cells were tried, so it may have one of lower energy.", "Nothing tests how far the two crystals would react in time, or whether this interface could be grown. Other faces, endings or oxygen contents can give very different values."], "substrate": {"formula": "SrTa2O6", "space_group": "Pnma", "lattice_lengths_A": [11.004, 7.622, 5.608], "face": "(001)", "cells_in_the_ending": 1, "outer_planes_before_relaxing": "O₂, O₃ at 0.4 Å, SrTa₂O at 1.0 Å, SrTa₂O at 1.4 Å", "on_the_relaxed_bare_face": "each element's outermost atom lies at a depth of 0.0 Å for O, 1.0 Å for Ta and 1.1 Å for Sr", "hse06_gap_eV": 4.8, "r2scan_rvv10_gap_without_spin_orbit_coupling_eV": 3.81, "spin_orbit_coupling_included": true, "bare_ionisation_energy_eV": 7.7, "bare_electron_affinity_eV": 2.9}, "film": {"formula": "AlSb", "space_group": "F-43m", "lattice_lengths_A": [6.165, 6.165, 6.165], "face": "(110)", "cells_in_the_ending": 1, "outer_planes_before_relaxing": "AlSb, AlSb at 2.2 Å", "on_the_relaxed_bare_face": "each element's outermost atom lies at a depth of 0.0 Å for Sb and 0.8 Å for Al", "note": "The lattice lengths are the unstrained crystal's, and the bare levels the strained film's.", "hse06_gap_eV": 1.55, "r2scan_rvv10_gap_without_spin_orbit_coupling_eV": 1.45, "spin_orbit_coupling_included": true, "bare_ionisation_energy_eV": 5.15, "bare_electron_affinity_eV": 3.59}, "fit": "3 cells of AlSb(110) on 1 of SrTa₂O₆(001), with [1-1-2] along [010], in 83.9 Å² and 192 atoms; the film is strained by +3.0% and +0.9% in the plane and −1.1% along its normal", "values": {"valence_offset_eV": 3.89, "conduction_offset_eV": 0.64, "work_of_separation_J_per_m2": 0.61, "shortest_distance_across_A": 1.8, "interface_dipole_eV": 1.34, "alignment": "staggered (type II), with the lower conduction edge in SrTa₂O₆ and the higher valence edge in AlSb"}, "standard_errors": {}, "definitions": {"valence_offset_eV": "The film's valence edge less the substrate's.", "conduction_offset_eV": "The film's conduction edge less the substrate's.", "work_of_separation_J_per_m2": "The energy to part the interface into two relaxed slabs, with the film still strained.", "shortest_distance_across_A": "The shortest distance between an atom of the substrate and one of the film.", "interface_dipole_eV": "How far joining raises the film's levels against the substrate's, from where a common vacuum level puts them."}, "search": ["the learned potential PET-MAD, with D3's dispersion, relaxed 32 placings, and has a work of separation of 0.81 J/m² for this one", "SrTa₂O₆ ends, before relaxing and in one cell of its face, in O₂, O₃ at 0.4 Å, SrTa₂O at 1.0 Å, SrTa₂O at 1.4 Å", "AlSb ends, before relaxing and in one cell of its face, in AlSb, AlSb at 2.2 Å"], "other_endings": [], "bonding": "shortest distance across 1.80 Å (Al–O, the film's atom first); contacts within 1.17 times their covalent radii and 0.7 Å of both atoms' shortest: Al–O 2.4 per nm² at 1.80–1.85 Å, Sb–Ta 1.2 per nm² at 3.05 Å, Sb–Sr 1.2 per nm² at 3.26 Å", "structure": {"cell_A": [[7.622, 0.0, 0.0], [0.0, 11.004, 0.0], [0.0, 0.0, 56.0]], "symbols": "O O O O O Sr Ta Ta O O Ta Ta Sr O O O O O O O O O O Sr Ta Ta O O Ta Ta Sr O O O O O O O O O O Sr Ta Ta O O Ta Ta Sr O O O O O O O O O O Sr Ta Ta O O Ta Ta Sr O O O O O O O O O O Sr Ta Ta O O Ta Ta Sr O O O O O O O O O O Sr Ta Ta O O Ta Ta Sr O O O O O O O O O O Sr Ta Ta O O Ta Ta Sr O O O O O Al Sb Al Sb Al Sb Al Sb Al Sb Al Sb Al Sb Al Sb Al Sb Al Sb Al Sb Al Sb Al Sb Al Sb Al Sb Al Sb Al Sb Al Sb Al Sb Al Sb Al Sb Al Sb Al Sb Al Sb Al Sb Al Sb Al Sb Al Sb Al Sb Al Sb Al Sb Al Sb Al Sb", "substrate_atoms": 126, "positions_from_the_learned_potential_A": [[7.49, 0.22, 6.75], [3.93, 0.22, 6.75], [1.91, 9.26, 7.06], [3.98, 3.35, 7.2], [7.45, 3.35, 7.2], [1.91, 5.9, 7.91], [0.06, 9.56, 7.72], [3.75, 9.56, 7.72], [1.9, 1.53, 8.09], [5.72, 9.22, 7.59], [7.61, 1.73, 7.98], [3.83, 1.73, 7.98], [5.72, 4.84, 8.19], [3.55, 7.7, 8.54], [0.26, 7.7, 8.54], [5.71, 1.45, 8.55], [0.22, 10.49, 9.26], [3.59, 10.49, 9.26], [0.26, 5.18, 9.45], [3.55, 5.18, 9.45], [5.72, 6.85, 9.9], [3.57, 2.3, 9.95], [0.24, 2.3, 9.95], [5.72, 10.75, 10.52], [7.58, 7.1, 10.43], [3.86, 7.09, 10.43], [5.72, 3.94, 10.55], [1.91, 7.1, 10.72], [0.03, 3.92, 10.91], [3.78, 3.92, 10.91], [1.9, 0.52, 10.83], [4.2, 8.65, 11.47], [7.24, 8.65, 11.47], [1.91, 4.04, 11.48], [7.39, 5.79, 11.89], [4.05, 5.79, 11.89], [7.36, 0.27, 12.27], [4.08, 0.27, 12.27], [1.91, 9.58, 12.7], [4.19, 3.16, 12.71], [7.24, 3.16, 12.71], [1.91, 5.94, 13.28], [0.03, 9.44, 13.28], [3.78, 9.44, 13.28], [1.91, 1.62, 13.31], [5.72, 9.39, 13.67], [7.59, 1.57, 13.7], [3.84, 1.57, 13.7], [5.72, 5.07, 13.71], [3.43, 7.84, 14.27], [0.38, 7.84, 14.27], [5.72, 1.43, 14.28], [0.26, 10.74, 14.72], [3.55, 10.74, 14.72], [0.26, 5.24, 15.07], [3.55, 5.24, 15.07], [5.72, 6.93, 15.51], [3.43, 2.34, 15.51], [0.38, 2.34, 15.51], [5.72, 10.57, 16.08], [7.59, 7.07, 16.08], [3.84, 7.07, 16.08], [5.72, 3.89, 16.11], [1.91, 7.12, 16.48], [0.03, 3.93, 16.51], [3.78, 3.93, 16.51], [1.91, 0.44, 16.51], [4.19, 8.66, 17.08], [7.24, 8.66, 17.08], [1.91, 4.07, 17.08], [7.36, 5.77, 17.52], [4.08, 5.77, 17.52], [7.36, 0.27, 17.88], [4.08, 0.27, 17.88], [1.91, 9.58, 18.31], [4.19, 3.16, 18.32], [7.24, 3.16, 18.32], [1.91, 5.94, 18.89], [0.03, 9.44, 18.89], [3.78, 9.44, 18.89], [1.91, 1.62, 18.92], [5.72, 9.39, 19.28], [7.59, 1.57, 19.31], [3.84, 1.57, 19.31], [5.72, 5.07, 19.31], [3.43, 7.84, 19.88], [0.38, 7.84, 19.88], [5.72, 1.43, 19.89], [0.26, 10.74, 20.32], [3.55, 10.74, 20.32], [0.24, 5.26, 20.67], [3.56, 5.25, 20.71], [5.71, 6.98, 21.19], [3.43, 2.34, 21.17], [0.39, 2.34, 21.14], [5.74, 10.51, 21.64], [7.6, 7.13, 21.7], [3.82, 7.08, 21.69], [5.71, 3.94, 21.84], [1.9, 7.12, 22.1], [0.06, 3.95, 22.07], [3.76, 3.94, 22.11], [1.88, 0.37, 22.08], [4.11, 8.67, 22.74], [7.33, 8.74, 22.68], [1.9, 4.14, 22.68], [7.38, 5.81, 23.14], [4.04, 5.82, 23.19], [7.33, 0.4, 23.49], [4.13, 0.33, 23.41], [1.94, 9.74, 24.04], [4.09, 3.24, 24.0], [7.33, 3.23, 23.92], [1.86, 5.98, 24.48], [0.04, 9.35, 24.58], [3.8, 9.33, 24.55], [1.95, 1.65, 24.71], [5.7, 9.34, 24.79], [7.55, 1.59, 24.88], [3.88, 1.5, 24.79], [5.76, 4.96, 24.71], [3.34, 7.87, 25.66], [0.46, 7.78, 25.3], [5.69, 1.72, 25.5], [0.18, 10.84, 26.01], [3.69, 10.83, 25.95], [6.13, 4.24, 48.48], [0.79, 3.12, 49.25], [1.92, 3.96, 46.97], [1.9, 6.68, 46.86], [5.77, 3.98, 44.72], [0.68, 3.04, 44.75], [1.95, 3.97, 42.58], [1.93, 6.69, 42.58], [5.76, 3.97, 40.42], [0.66, 3.03, 40.42], [1.95, 3.97, 38.27], [1.93, 6.69, 38.27], [5.76, 3.97, 36.11], [0.66, 3.03, 36.11], [1.95, 3.97, 33.95], [1.93, 6.69, 33.95], [5.77, 4.0, 31.86], [0.66, 3.03, 31.79], [1.92, 4.0, 29.63], [1.96, 6.69, 29.51], [6.13, 4.19, 28.34], [0.74, 3.14, 27.35], [1.05, 0.57, 48.48], [3.34, 10.45, 49.25], [4.46, 0.29, 46.97], [4.44, 3.01, 46.86], [0.68, 0.31, 44.72], [3.22, 10.37, 44.75], [4.49, 0.3, 42.58], [4.47, 3.03, 42.58], [0.68, 0.3, 40.42], [3.2, 10.36, 40.42], [4.49, 0.3, 38.27], [4.47, 3.03, 38.27], [0.68, 0.3, 36.11], [3.2, 10.36, 36.11], [4.49, 0.3, 33.95], [4.47, 3.03, 33.95], [0.69, 0.32, 31.83], [3.18, 10.3, 31.82], [4.61, 0.35, 29.85], [4.39, 2.98, 29.8], [0.66, 0.34, 27.66], [3.14, 10.35, 27.92], [3.59, 7.91, 48.48], [5.88, 6.78, 49.25], [7.0, 7.62, 46.97], [6.98, 10.34, 46.86], [3.23, 7.65, 44.72], [5.76, 6.7, 44.75], [7.03, 7.64, 42.58], [7.02, 10.36, 42.58], [3.22, 7.64, 40.42], [5.74, 6.69, 40.42], [7.03, 7.64, 38.27], [7.02, 10.36, 38.27], [3.22, 7.64, 36.11], [5.74, 6.69, 36.11], [7.03, 7.64, 33.95], [7.02, 10.36, 33.95], [3.21, 7.57, 31.75], [5.77, 6.7, 31.81], [7.06, 7.59, 29.66], [7.02, 10.3, 29.72], [3.49, 7.69, 27.49], [5.9, 6.64, 27.5]], "relaxed_positions_A": [[7.49, 0.22, 6.75], [3.93, 0.22, 6.75], [1.91, 9.26, 7.06], [3.98, 3.35, 7.2], [7.45, 3.35, 7.2], [1.91, 5.9, 7.91], [0.06, 9.56, 7.72], [3.75, 9.56, 7.72], [1.9, 1.53, 8.09], [5.72, 9.22, 7.59], [7.61, 1.73, 7.98], [3.83, 1.73, 7.98], [5.72, 4.84, 8.19], [3.55, 7.7, 8.54], [0.26, 7.7, 8.54], [5.71, 1.45, 8.55], [0.22, 10.49, 9.26], [3.59, 10.49, 9.26], [0.26, 5.18, 9.45], [3.55, 5.18, 9.45], [5.72, 6.85, 9.9], [3.57, 2.3, 9.95], [0.24, 2.3, 9.95], [5.72, 10.75, 10.52], [7.58, 7.1, 10.43], [3.86, 7.09, 10.43], [5.72, 3.94, 10.55], [1.91, 7.1, 10.72], [0.03, 3.92, 10.91], [3.78, 3.92, 10.91], [1.9, 0.52, 10.83], [4.2, 8.65, 11.47], [7.24, 8.65, 11.47], [1.91, 4.04, 11.48], [7.39, 5.79, 11.89], [4.05, 5.79, 11.89], [7.36, 0.27, 12.27], [4.08, 0.27, 12.27], [1.91, 9.58, 12.7], [4.19, 3.16, 12.71], [7.24, 3.16, 12.71], [1.91, 5.94, 13.28], [0.03, 9.44, 13.28], [3.78, 9.44, 13.28], [1.91, 1.62, 13.31], [5.72, 9.39, 13.67], [7.59, 1.57, 13.7], [3.84, 1.57, 13.7], [5.72, 5.07, 13.71], [3.43, 7.84, 14.27], [0.38, 7.84, 14.27], [5.72, 1.43, 14.28], [0.26, 10.74, 14.72], [3.55, 10.74, 14.72], [0.26, 5.24, 15.07], [3.55, 5.24, 15.07], [5.72, 6.93, 15.51], [3.43, 2.34, 15.51], [0.38, 2.34, 15.51], [5.72, 10.57, 16.08], [7.59, 7.07, 16.08], [3.84, 7.07, 16.08], [5.72, 3.89, 16.11], [1.91, 7.12, 16.48], [0.03, 3.93, 16.51], [3.78, 3.93, 16.51], [1.91, 0.44, 16.51], [4.19, 8.66, 17.08], [7.24, 8.66, 17.08], [1.91, 4.07, 17.08], [7.36, 5.77, 17.52], [4.08, 5.77, 17.52], [7.36, 0.27, 17.88], [4.08, 0.27, 17.88], [1.91, 9.58, 18.31], [4.19, 3.16, 18.32], [7.24, 3.16, 18.32], [1.91, 5.94, 18.89], [0.03, 9.44, 18.89], [3.78, 9.44, 18.89], [1.91, 1.62, 18.92], [5.72, 9.39, 19.28], [7.59, 1.57, 19.31], [3.84, 1.57, 19.31], [5.72, 5.07, 19.31], [3.43, 7.84, 19.88], [0.38, 7.84, 19.88], [5.72, 1.43, 19.89], [0.26, 10.74, 20.32], [3.55, 10.74, 20.32], [0.25, 5.25, 20.66], [3.57, 5.26, 20.7], [5.72, 6.98, 21.15], [3.42, 2.36, 21.12], [0.4, 2.34, 21.11], [5.74, 10.51, 21.69], [7.6, 7.11, 21.7], [3.84, 7.09, 21.71], [5.72, 3.9, 21.76], [1.91, 7.1, 22.11], [0.06, 3.94, 22.07], [3.77, 3.93, 22.12], [1.89, 0.38, 22.11], [4.11, 8.69, 22.7], [7.34, 8.73, 22.64], [1.9, 4.13, 22.66], [7.37, 5.79, 23.12], [4.07, 5.81, 23.17], [7.36, 0.39, 23.49], [4.12, 0.42, 23.31], [1.94, 9.68, 23.99], [4.1, 3.26, 23.96], [7.33, 3.21, 23.9], [1.88, 5.98, 24.48], [0.04, 9.34, 24.56], [3.79, 9.35, 24.6], [1.94, 1.67, 24.69], [5.72, 9.33, 24.69], [7.56, 1.59, 24.9], [3.88, 1.46, 24.79], [5.77, 4.95, 24.75], [3.38, 7.83, 25.65], [0.43, 7.76, 25.29], [5.7, 1.77, 25.5], [0.17, 10.79, 25.99], [3.7, 10.82, 25.81], [6.1, 4.13, 48.66], [0.77, 3.01, 49.43], [1.89, 3.85, 47.15], [1.87, 6.57, 47.05], [5.74, 3.87, 44.91], [0.65, 2.93, 44.93], [1.92, 3.86, 42.76], [1.9, 6.59, 42.76], [5.73, 3.86, 40.6], [0.63, 2.92, 40.6], [1.92, 3.86, 38.45], [1.9, 6.59, 38.45], [5.73, 3.86, 36.29], [0.63, 2.92, 36.29], [1.92, 3.86, 34.13], [1.9, 6.59, 34.14], [5.73, 3.89, 32.01], [0.62, 2.89, 31.96], [1.88, 3.89, 29.8], [1.97, 6.58, 29.59], [6.04, 4.03, 28.38], [0.69, 2.99, 27.5], [1.02, 0.47, 48.66], [3.31, 10.35, 49.43], [4.43, 0.18, 47.15], [4.41, 2.9, 47.05], [0.66, 0.21, 44.91], [3.19, 10.27, 44.93], [4.46, 0.2, 42.76], [4.44, 2.92, 42.76], [0.65, 0.2, 40.6], [3.17, 10.26, 40.6], [4.46, 0.2, 38.45], [4.44, 2.92, 38.45], [0.65, 0.2, 36.29], [3.17, 10.26, 36.29], [4.46, 0.2, 34.13], [4.44, 2.92, 34.14], [0.62, 0.15, 31.95], [3.14, 10.21, 32.1], [4.44, 0.14, 30.0], [4.34, 2.82, 29.93], [0.64, 0.19, 27.68], [2.72, 9.92, 28.53], [3.56, 7.8, 48.66], [5.85, 6.68, 49.43], [6.97, 7.52, 47.15], [6.95, 10.24, 47.05], [3.2, 7.54, 44.91], [5.73, 6.6, 44.93], [7.0, 7.53, 42.76], [6.99, 10.26, 42.76], [3.19, 7.53, 40.6], [5.72, 6.59, 40.6], [7.0, 7.53, 38.45], [6.99, 10.26, 38.45], [3.19, 7.53, 36.29], [5.72, 6.59, 36.29], [7.0, 7.53, 34.13], [6.99, 10.26, 34.14], [3.17, 7.49, 31.89], [5.74, 6.61, 31.95], [7.08, 7.53, 29.8], [6.92, 10.24, 29.78], [3.51, 7.68, 27.49], [5.91, 6.53, 27.6]], "largest_force_eV_per_A": 0.04}, "run_times": ["structure search with the learned potential PET-MAD and D3 (192 atoms): 290 s on 16 vCPUs (Intel Xeon).", "r²SCAN+rVV10 potentials and edges of a bulk crystal in our DFT code, 2 runs (2 to 36 atoms): 8 to 10 s each on 16 vCPUs (AMD EPYC).", "HSE06 band edges of a bulk crystal in our DFT code (36 atoms): 20 s on 60 vCPUs (AMD EPYC).", "HSE06 band edges of a bulk crystal in our DFT code (2 atoms): 15 s on 16 vCPUs (AMD EPYC).", "r²SCAN+rVV10 relaxation of a slab in our DFT code, 3 runs (66 to 192 atoms): 48 to 1,444 s each on 16 vCPUs (Intel Xeon).", "r²SCAN+rVV10 single point of a slab in our DFT code, 3 runs (66 to 192 atoms): 68 to 491 s each on 16 vCPUs (Intel Xeon)."]}